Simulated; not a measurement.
{"formula": "Ti4CrCo10Ge5", "space_group": "R-3m", "property": "magnetic ground state among collinear orders", "method": {"name": "r²SCAN", "program": "dft", "known_error": "On metals of V to Ni other than oxides and halides in our tests, it told rightly whether a magnet has a net moment or is an antiferromagnet in 82 of 96, made strong magnets' net moments 14% too large on average, and gave moments to 13 of 22 that have no magnetic order. Its competing phases and elements may have used any of our builds. Put on one zero, their energies agreed within 0.13 meV per atom in nine of ten, but about one magnetic run in fifty ended in another state."}, "notes": ["The moments are spins alone, and a site's is that within a sphere whose radius is about 0.4 of its atom's shortest bond.", "A label such as Ti1 counts that element's sites, in the structure's order.", "The polarisation is averaged over about 0.1 eV.", "r²SCAN can give a metal moments that are too large, or that the real one lacks, and can choose the wrong order."], "caution": "Some of these results are doubtful; see the notes after them.", "structure": {"cell": {"a": 4.089, "c": 50.053}, "sites": [["Ti", "6c", 0, 0, 0.2002], ["Ti", "6c", 0, 0, 0.3993], ["Cr", "3a", 0, 0, 0], ["Co", "6c", 0, 0, 0.0498], ["Co", "6c", 0, 0, 0.1499], ["Co", "6c", 0, 0, 0.2504], ["Co", "6c", 0, 0, 0.3501], ["Co", "6c", 0, 0, 0.4498], ["Ge", "3b", 0, 0, 0.5], ["Ge", "6c", 0, 0, 0.0995], ["Ge", "6c", 0, 0, 0.301]], "relaxed_in": "r²SCAN", "starting_structure": "a guess, made by putting other elements into another crystal's structure, and relaxing or resizing it with learned potentials"}, "values": {"magnetic_order": "ferromagnetic", "kind_of_order_is_decided_in_this_method": true, "net_moment_μB_per_formula_unit": 12.0, "magnetisation_T": 0.58, "site_moments_μB": {"Ti1": -0.19, "Ti2": -0.21, "Cr": 2.44, "Co1": 1.12, "Co2": 1.19, "Co3": 1.14, "Co4": 1.05, "Co5": 1.17, "Ge1": 0.03}, "spin_polarisation_at_fermi_level_percent": 100, "whole_band_gap_of_the_insulating_spin_eV": 1.23, "list_of_orders": [{"order": "parallel spins", "energy_meV_per_magnetic_atom": 0}, {"order": "spins opposed in none of the Co1–Cr pairs at 2.49 Å, none of the Co1–Co3 pairs at 2.89 Å, none of the Co2–Co5 pairs at 2.89 Å and all at 4.10 Å (1.1 to 1.3 μB on only 9/10 of the Co)", "energy_meV_per_magnetic_atom": 30}, {"order": "spins opposed in none of the Co1–Cr pairs at 2.49 Å, none of the Co1–Co3 pairs at 2.89 Å, none of the Co2–Co5 pairs at 2.89 Å, all of the Co2–Co2 pairs at 2.90 Å and all of the Co2–Co5 pairs at 4.10 Å", "energy_meV_per_magnetic_atom": 34}, {"order": "Co opposed to Cr (spins opposed in all of the Co1–Cr pairs at 2.49 Å, none of the Co1–Co3 pairs at 2.89 Å, none of the Co2–Co5 pairs at 2.89 Å, none of the Co2–Co2 pairs at 2.90 Å and none of the Co2–Co5 pairs at 4.10 Å)", "energy_meV_per_magnetic_atom": 48}]}, "ground_state": {"method": "r²SCAN", "program": "dft", "energy_above_hull_meV_per_atom": 0}, "notes_on_the_results": {"notes": ["By their coarse meshes of k-points, the list's energies can be several meV off.", "This is the lowest state found from 49 collinear starts. The list's distances and energies, per Cr or Co atom, are from rougher runs with fewer k-points, on the structure relaxed from parallel spins. With the two compared states relaxed and with the full k-points, the best other state (spins opposed in none of the Co1–Cr pairs at 2.49 Å, none of Co1–Co3 at 2.89 Å, half of Co2–Co5 at 2.89 Å, none of Co2–Co2 at 2.90 Å and half of Co2–Co5 at 4.10 Å) lies 29 meV per Cr or Co atom higher. The list leaves out further states, from +50 up.", "It is a half-metal, with its gap in the minority spin."]}}